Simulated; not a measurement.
{"formula": "Bi2CuF12", "space_group": "P-1", "property": "effective masses", "method": {"name": "r²SCAN+rVV10 without spin–orbit coupling or phonons, as the bare bands' conductivity masses, averaged over each edge's carriers at 300 K", "program": "The DFT code and BoltzTraP2 26.3.1", "known_error": "We have no test on magnets or on bands as narrow as its electrons' and holes', whose masses depend strongly on the functional, and whose real carriers often hop as small polarons."}, "notes": ["A carrier's mass is the harmonic mean over directions.", "The distance to the next band is the least at one k-point, among the states within 0.1 eV of the edge.", "A density-of-states mass is that of one band with both spins which would hold as many carriers.", "The moments are held in their order, which a real crystal may have lost at 300 K. Another order, even of nearly the same energy, can halve or double a heavy mass.", "Coordinates of k are in the reciprocal axes of the conventional cell.", "The remaining notes are on the crystal's structure and ground state.", "Without a U, the gap in r²SCAN+rVV10 of a compound with moments on an open d shell can be several times too narrow.", "r²SCAN+rVV10 can choose the wrong magnetic order, or give one to a crystal that really has none."], "caution": "Some of these results are doubtful; see the notes after them.", "structure": {"cell": {"a": 4.984, "b": 5.402, "c": 8.594, "alpha": 75.24, "beta": 88.64, "gamma": 63.22}, "sites": [["Bi", "2i", 0.2174, 0.5189, 0.7236], ["Cu", "1a", 0, 0, 0], ["F", "2i", 0.1875, 0.2459, 0.9407], ["F", "2i", 0.183, 0.2491, 0.6174], ["F", "2i", 0.2208, 0.2427, 0.2804], ["F", "2i", 0.2576, 0.7512, 0.8755], ["F", "2i", 0.3017, 0.7588, 0.535], ["F", "2i", 0.3368, 0.7305, 0.2023]], "relaxed_in": "r²SCAN+rVV10", "starting_structure": "a guess, made by putting other elements into another crystal's structure, and relaxing or resizing it with learned potentials"}, "values": {"electron_mass_mₑ": 3.5, "electron_masses_by_direction_mₑ": {"at 5° from b": 1.8, "at 10° from the normal to the bc plane": 3.9, "at 2° from the normal to the ab plane": 32}, "electron_mass_within_layers_mₑ": 2.4, "electron_density_of_states_mass_mₑ": 3.8, "effective_density_of_conduction_states_at_300_K_per_cm3": 1.9e+20, "conduction_bottom_at": "near k = (0.26, 0.49, −0.19)", "distance_to_the_next_conduction_band_of_its_spin_eV": 0.62, "distance_to_the_conduction_bottom_of_the_other_spin_eV": 0.1, "hole_mass_mₑ": 5.5, "hole_masses_by_direction_mₑ": {"at 18° from the normal to the bc plane": 2.2, "at 18° from b": 17, "at 8° from the normal to the ab plane": 34}, "hole_mass_within_layers_mₑ": 3.9, "hole_density_of_states_mass_mₑ": 4.9, "effective_density_of_valence_states_at_300_K_per_cm3": 2.8e+20, "valence_top_at": "zone-boundary point k = (0, 0, 0.5)", "distance_to_the_next_valence_band_of_its_spin_eV": 1.12, "distance_to_the_valence_top_of_the_other_spin_eV": 0.9}, "ground_state": {"method": "r²SCAN+rVV10", "program": "dft", "energy_above_hull_meV_per_atom": 13, "magnetic_order": "ferromagnetic", "kind_of_order_is_decided_in_this_method": false}, "notes_on_the_results": {"notes": ["HSE06 puts the conduction bottom at Γ, so the electrons' masses may differ from these.", "The gap of these bands, 0.77 eV, is well under HSE06's, 2.83, but HSE06 can overstate the gaps of such compounds, so either may be the nearer.", "The remaining notes are on the crystal's structure and ground state.", "The magnetic order is undecided, since the lowest states are too close to rank with confidence."]}, "run_times": {"this_property": ["r²SCAN+rVV10 single point with band energies, 6 runs (15 atoms, 256 k-points, spin-polarised): from 26 s (bands at 1 k-point) to 55 s (bands at 292 k-points) on 16 vCPUs (AMD EPYC), summing to 3.9 min.", "BoltzTraP2, band interpolation and Boltzmann transport (15 atoms, 4 bands, 430 irreducible k-points): 8 s on 4 vCPUs (Intel Xeon).", "Together these used 62 vCPU-minutes."]}}